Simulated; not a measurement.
{"material": "amorphous Ge₃₅Si₈S₅₇", "family": "chalcogenide glasses", "design": {"Ge": 35, "As": 0, "Sb": 0, "Si": 8, "Ga": 0, "chalcogens": {"S": 100}}, "nominal_atomic_percent": {"Ge": 35, "Si": 8, "S": 57.0}, "method": "One small cell of this glass, which a learned potential quenched from the melt. r²SCAN-D3 in the DFT code relaxed the atoms without spin, in a cell whose volume the potential had set, and HSE06 was run on the result. A gap lies between a cell's highest filled and lowest empty levels at Γ. The gap without tail states leaves about four orbitals per hundred atoms out of each band. The formation energy is from the elements' crystals, with no correction. The quench is many orders of magnitude faster than any real melt's, and the glass has no hydrogen or pores, so a deposited film may be denser or lighter. This composition may crystallise or unmix when it is really melted. In tests r²SCAN-D3 lowered the potential's resting cells by 20 to 75 meV/atom, so the potential's structures are approximate.", "check_against_measurements": "None of these values has been checked against measurements.", "atoms_in_the_cell": {"Ge": 28, "S": 46, "Si": 7}, "shows_crystalline_order": false, "formation_energy_ev_per_atom": -0.321, "r2scan_gap_ev": 1.236, "r2scan_gap_without_tail_states_ev": 2.201, "hse06_gap_ev": 1.697, "hse06_gap_without_tail_states_ev": 2.714, "relaxation": {"converged": true, "steps": 17, "energy_change_ev": -1.748, "largest_force_left_ev_per_angstrom": 0.056}, "structure_from_the_learned_potential": {"cubic_cell_side_angstrom": 12.758, "positions_angstrom": {"Ge": [[1.476, 11.589, 8.82], [12.146, 10.082, 1.585], [7.648, 10.52, 8.445], [7.551, 0.429, 10.55], [5.77, 1.673, 1.461], [11.674, 3.237, 5.374], [2.621, 3.235, 6.338], [1.415, 7.106, 10.13], [0.686, 12.5, 6.593], [2.215, 6.257, 1.14], [5.664, 5.186, 9.753], [2.174, 5.196, 8.212], [11.609, 9.749, 5.089], [3.936, 11.377, 9.345], [9.381, 9.566, 11.435], [10.511, 3.127, 2.438], [11.548, 6.161, 3.519], [7.466, 4.821, 1.667], [6.146, 0.243, 6.643], [4.143, 10.355, 2.335], [11.866, 6.572, 5.923], [2.475, 8.817, 6.671], [1.931, 10.899, 3.597], [5.305, 4.343, 6.558], [5.856, 6.721, 4.327], [1.84, 1.451, 11.672], [12.655, 7.478, 1.703], [7.702, 9.486, 4.409]], "S": [[7.749, 11.884, 4.999], [6.459, 3.221, 8.457], [11.928, 6.803, 9.691], [10.5, 9.606, 3.164], [0.918, 9.484, 8.261], [2.536, 12.121, 5.388], [10.132, 1.991, 4.458], [5.02, 0.51, 10.466], [7.164, 10.192, 2.194], [4.356, 6.099, 7.942], [1.211, 5.32, 11.877], [3.001, 2.486, 4.159], [10.962, 6.966, 0.231], [1.343, 6.624, 6.55], [9.489, 5.171, 3.135], [4.93, 12.677, 3.008], [4.213, 9.276, 10.207], [0.739, 2.507, 9.907], [3.742, 5.903, 4.217], [7.99, 0.095, 8.179], [12.722, 1.857, 0.299], [6.666, 6.887, 2.283], [6.106, 3.378, 3.286], [0.972, 9.037, 4.593], [10.932, 4.734, 6.841], [10.699, 10.352, 9.636], [0.689, 11.969, 11.041], [3.393, 4.219, 1.218], [5.487, 8.784, 5.023], [11.443, 11.831, 5.83], [3.951, 3.761, 10.531], [10.535, 1.0, 10.313], [7.343, 10.848, 10.813], [3.932, 7.557, 0.275], [5.293, 10.94, 7.569], [3.472, 11.095, 0.226], [7.081, 5.635, 5.807], [10.592, 4.088, 11.393], [10.711, 8.38, 6.6], [1.063, 8.881, 11.709], [7.918, 0.83, 1.833], [3.434, 1.525, 7.725], [0.356, 11.962, 2.455], [10.451, 11.337, 0.067], [0.444, 2.073, 6.577], [12.641, 4.111, 3.479]], "Si": [[4.681, 2.266, 9.253], [3.101, 9.237, 12.027], [11.876, 5.785, 11.51], [11.307, 11.87, 10.93], [11.88, 2.403, 11.226], [6.988, 12.122, 2.996], [4.043, 4.052, 3.203]]}}, "structure_relaxed_by_dft": {"cubic_cell_side_angstrom": 12.758, "positions_angstrom": {"Ge": [[1.526, 11.617, 8.827], [12.324, 10.616, 1.528], [7.902, 10.605, 8.544], [7.634, 0.581, 10.423], [5.666, 1.526, 1.39], [11.477, 2.972, 5.638], [3.026, 3.422, 6.366], [1.258, 7.59, 9.732], [0.564, 12.594, 6.733], [1.933, 6.18, 0.799], [5.636, 5.263, 9.955], [2.077, 5.358, 8.275], [11.662, 9.785, 4.968], [4.034, 11.404, 9.265], [9.41, 9.796, 11.743], [10.257, 2.651, 2.8], [11.675, 5.683, 3.319], [7.728, 4.862, 1.664], [6.249, 0.12, 6.465], [4.136, 10.312, 2.422], [11.848, 6.378, 5.733], [2.387, 8.838, 6.437], [1.983, 11.292, 3.584], [5.306, 4.482, 6.726], [5.919, 6.686, 4.34], [1.68, 1.526, 12.022], [12.623, 7.501, 1.706], [7.857, 9.21, 4.154]], "S": [[7.804, 11.624, 4.942], [6.472, 3.337, 8.552], [11.808, 6.954, 9.552], [10.591, 9.938, 3.056], [0.868, 9.531, 8.187], [2.439, 12.083, 5.666], [9.801, 1.791, 4.939], [4.995, 0.459, 10.445], [7.26, 10.133, 1.997], [4.369, 6.188, 8.046], [1.167, 5.239, 11.626], [3.069, 2.486, 4.29], [10.985, 6.797, 0.222], [1.32, 6.642, 6.356], [9.465, 4.945, 3.384], [4.992, 12.561, 3.072], [4.251, 9.385, 10.278], [0.932, 2.487, 10.01], [3.81, 5.914, 4.235], [8.073, 0.183, 8.078], [12.352, 1.931, 0.222], [6.778, 6.849, 2.311], [6.02, 3.365, 3.002], [1.005, 9.2, 4.425], [11.044, 4.714, 6.99], [10.674, 10.323, 9.747], [0.785, 11.946, 10.985], [2.981, 4.154, 1.311], [5.688, 8.715, 5.087], [11.393, 11.689, 6.133], [4.057, 3.706, 10.724], [10.639, 0.981, 9.974], [7.449, 11.022, 10.879], [3.826, 7.414, 0.233], [5.386, 10.866, 7.577], [3.237, 11.01, 0.378], [7.101, 5.398, 5.756], [10.564, 4.152, 10.904], [10.761, 8.249, 6.329], [1.011, 8.808, 11.669], [7.889, 0.801, 1.79], [3.572, 1.566, 7.704], [0.309, 12.496, 2.749], [10.558, 11.7, 0.054], [0.224, 2.015, 6.987], [12.528, 3.547, 3.69]], "Si": [[4.692, 2.304, 9.31], [3.055, 9.189, 12.077], [11.884, 5.815, 11.329], [11.39, 11.947, 10.843], [11.852, 2.473, 11.015], [7.07, 11.981, 2.938], [3.972, 4.066, 3.179]]}}, "run_times": ["a learned potential's quench at 0.5 K/ps in LAMMPS, 4 melts to a run, 4 runs (400 atoms): 4,792 to 6,111 s each on 4 vCPUs (Intel Xeon).", "a learned potential's quench of 6 small cells in LAMMPS (79 atoms): 277 s on 4 vCPUs (AMD EPYC).", "r²SCAN-D3 relaxation, 6 runs (79 to 81 atoms): 75 to 143 s each on 16 vCPUs (AMD EPYC, Intel Xeon).", "r²SCAN-D3 single point, 6 runs (79 to 81 atoms): 8 to 13 s each on 16 vCPUs (AMD EPYC, Intel Xeon).", "HSE06 single point, 6 runs (79 to 81 atoms): 15 to 44 s each on 16 vCPUs (AMD EPYC, Intel Xeon)."]}